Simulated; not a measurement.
{"material": "F-43m ThNiSn(110) on P-4m2 InGaP₂(112) [zincblende (110)]", "family": "junctions of semiconductors and insulators", "design": {"substrate": "InGaP2", "film": "ThNiSn", "fit": 1}, "method": "One abrupt interface between two stoichiometric slabs in vacuum, at 0 K, with the film strained to the substrate. Indices are on the axes of each space group's standard setting. Each crystal was relaxed beforehand in r²SCAN+rVV10 in VASP. The learned potential PET-MAD ranked its faces and endings, and with D3 chose the arrangement, and but for magnetic metals and some other magnets set the film's thinning and inner displacements and each slab's far face, which DFT holds as they are. r²SCAN+rVV10 in our DFT code (PAW, 480 eV, dipole correction) relaxed up to 6 Å on each side of the interface, and the same atoms of each slab alone, for up to three pairs of endings. The values are those of the pair with the highest work of separation less the cost of its two cuts, which is the potential's less what the bare slabs gain in DFT. Band edges are those of the unstrained bulk crystals in HSE06, plus any spin–orbit shift from r²SCAN in VASP, lined up by the atoms' potentials in each slab's middle, and followed to the interface along any field there.", "check_against_measurements": {"summary": "The valence offsets were compared with published measurements on 103 pairs, whatever face was measured, and the conduction offsets on 40, many of them derived from measured gaps. They were 0.91 and 0.93 eV off (root mean square). Half of the valence offsets were within 0.38 eV, but 19 missed by over 1 eV, and the worst by 3.9 eV. Sorted afterwards, those with a face that is said to be made neutral by a partly filled plane, or with a warning of a field, did no better than predicting no change, and those with a gap of over 6 eV were about 1.2 eV off. The work and the dipole are unchecked. About a fifth of the library was added after this comparison: most of its magnets, ordered alloys and semimetals, every crystal of over 24 atoms, and those with Pr, Nd or a noble gas.", "properties": {"valence offset": {"bar": "missed, with a mean error in a change of 0.92 eV, against a bar of 0.35 and 1.76 for predicting no change", "least_change_taken_as_resolved": "0.95 eV"}, "conduction offset": {"bar": "missed, with a mean error in a change of 0.70 eV, against a bar of 0.35 and 1.42 for predicting no change", "least_change_taken_as_resolved": "0.95 eV"}}}, "known_limit": "Our DFT code often warns that a k-mesh, which is shifted off Γ, lacks the crystal's symmetry. For 107 bulk crystals with that warning, the HSE06 gaps were within 0.1 eV of VASP's. Its effect on the slabs is untested.", "warnings": ["InGaP₂ is a small ordered cell, which stands for a crystal whose mixed atoms are usually disordered. Its gap and band edges may differ from a random one's by a few tenths of an eV.", "Nothing tests how far the two crystals would react in time, or whether this interface could be grown. Other faces, endings or oxygen contents can give very different values."], "caution": "Some of these results are doubtful; see the notes after them.", "substrate": {"formula": "InGaP2", "space_group": "P-4m2", "lattice_lengths_A": [3.985, 3.985, 5.709], "face": "(112)", "cells_in_the_ending": 1, "outer_planes_before_relaxing": "InGaP₂, InGaP₂ at 2.1 Å", "on_the_relaxed_bare_face": "each element's outermost atom lies at a depth of 0.0 Å for P, 0.7 Å for In and 0.8 Å for Ga", "hse06_gap_eV": 1.78, "r2scan_rvv10_gap_without_spin_orbit_coupling_eV": 1.39, "spin_orbit_coupling_included": true, "bare_ionisation_energy_eV": 5.57, "bare_electron_affinity_eV": 3.79}, "film": {"formula": "ThNiSn", "space_group": "F-43m", "lattice_lengths_A": [6.542, 6.542, 6.542], "face": "(110)", "cells_in_the_ending": 1, "outer_planes_before_relaxing": "ThNiSn, ThNiSn at 2.3 Å", "on_the_relaxed_bare_face": "each element's outermost atom lies at a depth of 0.0 Å for Sn, 0.1 Å for Th and 0.3 Å for Ni", "note": "The lattice lengths are the unstrained crystal's, and the bare levels the strained film's.", "hse06_gap_eV": 0.23, "r2scan_rvv10_gap_without_spin_orbit_coupling_eV": 0.43, "spin_orbit_coupling_included": true, "bare_ionisation_energy_eV": 3.72, "bare_electron_affinity_eV": 3.49}, "fit": "3 cells of ThNiSn(110) on 2 of InGaP₂(112), with [1-1-2] along [11-1], in 90.4 Å² and 178 atoms; the film is strained by +0.1% and −0.5% in the plane and +0.3% along its normal", "values": {"valence_offset_eV": 0.61, "conduction_offset_eV": -0.93, "work_of_separation_J_per_m2": 1.71, "shortest_distance_across_A": 2.32, "interface_dipole_eV": -1.24, "alignment": "straddling (type I), with the lower conduction edge in ThNiSn and the higher valence edge in ThNiSn"}, "standard_errors": {}, "definitions": {"valence_offset_eV": "The film's valence edge less the substrate's.", "conduction_offset_eV": "The film's conduction edge less the substrate's.", "work_of_separation_J_per_m2": "The energy to part the interface into two relaxed slabs, with the film still strained.", "shortest_distance_across_A": "The shortest distance between an atom of the substrate and one of the film.", "interface_dipole_eV": "How far joining raises the film's levels against the substrate's, from where a common vacuum level puts them."}, "search": ["the learned potential PET-MAD, with D3's dispersion, relaxed 32 placings, and has a work of separation of 1.63 J/m² for this one", "InGaP₂ ends, before relaxing and in one cell of its face, in InGaP₂, InGaP₂ at 2.1 Å", "ThNiSn ends, before relaxing and in one cell of its face, in ThNiSn, ThNiSn at 2.3 Å", "InGaP₂'s indices are on its ordered cell's axes, and its (112) is the (110) face of its parent zincblende"], "other_endings": [], "bonding": "shortest distance across 2.32 Å (Ni–P, the film's atom first); contacts within 1.17 times their covalent radii and 0.7 Å of both atoms' shortest: Ni–P 2.2 per nm² at 2.32–2.40 Å, Ni–Ga 1.1 per nm² at 2.42 Å, Ni–In 1.1 per nm² at 2.62 Å, Sn–P 1.1 per nm² at 2.63 Å, Th–P 4.4 per nm² at 2.79–3.03 Å, Sn–Ga 1.1 per nm² at 2.83 Å, Sn–In 2.2 per nm² at 2.95–2.98 Å, Th–Ga 2.2 per nm² at 3.06–3.12 Å, Th–In 1.1 per nm² at 3.19 Å", "structure": {"cell_A": [[0.0, 8.022, 0.0], [-11.27, 0.0, 0.0], [0.0, 0.0, 57.6]], "symbols": "P In Ga P P In Ga P P In Ga P P In Ga P P In Ga P P In Ga P P In Ga P P In Ga P P In Ga P P In Ga P P In Ga P P In Ga P P In Ga P P In Ga P P In Ga P P In Ga P P In Ga P P In Ga P P In Ga P P In Ga P P In Ga P P In Ga P Th Ni Sn Th Ni Sn Th Ni Sn Th Ni Sn Th Ni Sn Th Ni Sn Th Ni Sn Th Ni Sn Th Ni Sn Th Ni Sn Th Ni Sn Th Ni Sn Th Ni Sn Th Ni Sn Th Ni Sn Th Ni Sn Th Ni Sn Th Ni Sn Th Ni Sn Th Ni Sn Th Ni Sn Th Ni Sn Th Ni Sn Th Ni Sn Th Ni Sn Th Ni Sn Th Ni Sn Th Ni Sn Th Ni Sn Th Ni Sn", "substrate_atoms": 88, "positions_from_the_learned_potential_A": [[-1.46, 1.66, 7.07], [-6.01, 3.82, 7.73], [-6.04, 7.75, 7.8], [-1.68, 5.89, 7.23], [-4.23, 7.71, 9.29], [-2.82, 1.78, 9.25], [-2.83, 5.79, 9.32], [-4.22, 3.87, 9.47], [-1.42, 5.73, 11.27], [-5.65, 7.84, 11.4], [-5.65, 3.8, 11.39], [-1.45, 1.89, 11.42], [-4.23, 3.74, 13.29], [-2.82, 5.83, 13.37], [-2.82, 1.82, 13.37], [-4.23, 7.92, 13.46], [-1.41, 1.76, 15.29], [-5.64, 3.85, 15.38], [-5.64, 7.86, 15.38], [-1.41, 5.95, 15.46], [-4.23, 7.8, 17.3], [-2.82, 1.87, 17.38], [-2.82, 5.89, 17.38], [-4.23, 3.97, 17.47], [-1.41, 5.83, 19.3], [-5.64, 7.92, 19.39], [-5.64, 3.91, 19.39], [-1.41, 1.99, 19.47], [-4.23, 3.85, 21.31], [-2.82, 5.94, 21.39], [-2.82, 1.93, 21.39], [-4.23, 0.01, 21.48], [-1.35, 1.87, 23.31], [-5.71, 3.86, 23.34], [-5.65, 7.99, 23.36], [-1.43, 6.05, 23.48], [-4.22, 7.92, 25.23], [-2.64, 1.9, 25.48], [-3.0, 5.88, 25.26], [-4.24, 3.89, 25.35], [-1.98, 5.65, 27.3], [-5.43, 0.22, 27.4], [-5.27, 3.86, 27.47], [-0.89, 2.0, 27.44], [-7.09, 1.66, 7.07], [-0.38, 3.82, 7.73], [-0.4, 7.75, 7.8], [-7.32, 5.89, 7.23], [-9.87, 7.71, 9.29], [-8.45, 1.78, 9.25], [-8.46, 5.79, 9.32], [-9.86, 3.87, 9.47], [-7.05, 5.73, 11.27], [-0.02, 7.84, 11.4], [-0.02, 3.8, 11.39], [-7.09, 1.89, 11.42], [-9.86, 3.74, 13.29], [-8.45, 5.83, 13.37], [-8.45, 1.82, 13.37], [-9.86, 7.92, 13.46], [-7.04, 1.76, 15.29], [-0.0, 3.85, 15.38], [-0.0, 7.86, 15.38], [-7.04, 5.95, 15.46], [-9.86, 7.8, 17.3], [-8.45, 1.87, 17.38], [-8.45, 5.89, 17.38], [-9.86, 3.97, 17.47], [-7.04, 5.83, 19.3], [-0.0, 7.92, 19.39], [-0.0, 3.91, 19.39], [-7.04, 1.99, 19.47], [-9.86, 3.85, 21.31], [-8.45, 5.94, 21.39], [-8.45, 1.93, 21.39], [-9.86, 0.01, 21.48], [-7.15, 1.81, 23.36], [-11.25, 3.99, 23.39], [-11.26, 7.96, 23.38], [-6.99, 6.04, 23.5], [-9.89, 7.84, 25.37], [-8.61, 1.99, 25.45], [-8.29, 6.09, 25.47], [-9.76, 4.23, 25.45], [-7.09, 6.14, 27.57], [-0.28, 7.49, 27.28], [-11.26, 4.25, 27.21], [-7.1, 2.17, 27.5], [-5.31, 2.02, 50.41], [-4.43, 7.29, 50.27], [-7.17, 7.41, 50.53], [-5.34, 5.99, 48.19], [-4.44, 3.28, 48.17], [-7.21, 3.32, 48.15], [-5.35, 1.96, 45.84], [-8.17, 1.96, 45.84], [-7.23, 7.31, 45.84], [-1.6, 3.3, 43.52], [-4.42, 3.3, 43.52], [-3.48, 0.62, 43.52], [-5.35, 1.96, 41.2], [-4.42, 7.31, 41.2], [-7.23, 7.31, 41.2], [-5.35, 5.97, 38.88], [-4.42, 3.3, 38.88], [-3.48, 0.62, 38.88], [-5.35, 1.96, 36.56], [-4.42, 7.31, 36.56], [-7.23, 7.31, 36.56], [-5.35, 5.97, 34.24], [-4.42, 3.3, 34.24], [-3.48, 0.62, 34.24], [-5.36, 1.93, 32.01], [-4.38, 7.33, 31.96], [-7.26, 7.28, 31.88], [-5.2, 6.0, 29.71], [-4.51, 3.37, 29.76], [-3.5, 0.77, 29.63], [-9.07, 4.7, 50.41], [-8.19, 1.94, 50.27], [-10.93, 2.06, 50.53], [-9.09, 0.65, 48.19], [-8.19, 5.96, 48.17], [-10.97, 6.0, 48.15], [-9.11, 4.63, 45.84], [-0.66, 4.63, 45.84], [-10.99, 1.96, 45.84], [-5.35, 5.97, 43.52], [-8.17, 5.97, 43.52], [-7.23, 3.29, 43.52], [-9.11, 4.63, 41.2], [-8.17, 1.96, 41.2], [-10.99, 1.96, 41.2], [-9.11, 0.62, 38.88], [-8.17, 5.97, 38.88], [-7.23, 3.29, 38.88], [-9.11, 4.63, 36.56], [-8.17, 1.96, 36.56], [-10.99, 1.96, 36.56], [-9.11, 0.62, 34.24], [-8.17, 5.97, 34.24], [-7.23, 3.29, 34.24], [-9.13, 4.61, 32.0], [-8.24, 1.86, 31.78], [-11.01, 1.97, 31.76], [-8.97, 0.62, 29.4], [-8.06, 5.99, 29.63], [-7.21, 3.41, 29.83], [-1.56, 7.37, 50.41], [-0.67, 4.62, 50.27], [-3.41, 4.73, 50.53], [-1.58, 3.32, 48.19], [-0.68, 0.61, 48.17], [-3.46, 0.65, 48.15], [-1.6, 7.31, 45.84], [-4.42, 7.31, 45.84], [-3.48, 4.63, 45.84], [-9.11, 0.62, 43.52], [-0.66, 0.62, 43.52], [-10.99, 5.97, 43.52], [-1.6, 7.31, 41.2], [-0.66, 4.63, 41.2], [-3.48, 4.63, 41.2], [-1.6, 3.3, 38.88], [-0.66, 0.62, 38.88], [-10.99, 5.97, 38.88], [-1.6, 7.31, 36.56], [-0.66, 4.63, 36.56], [-3.48, 4.63, 36.56], [-1.6, 3.3, 34.24], [-0.66, 0.62, 34.24], [-10.99, 5.97, 34.24], [-1.57, 7.33, 31.85], [-0.67, 4.68, 31.9], [-3.48, 4.64, 32.03], [-1.8, 3.57, 29.55], [-0.66, 0.83, 29.48], [-10.68, 5.86, 29.58]], "relaxed_positions_A": [[-1.46, 1.66, 7.07], [-6.01, 3.82, 7.73], [-6.04, 7.75, 7.8], [-1.68, 5.89, 7.23], [-4.23, 7.71, 9.29], [-2.82, 1.78, 9.25], [-2.83, 5.79, 9.32], [-4.22, 3.87, 9.47], [-1.42, 5.73, 11.27], [-5.65, 7.84, 11.4], [-5.65, 3.8, 11.39], [-1.45, 1.89, 11.42], [-4.23, 3.74, 13.29], [-2.82, 5.83, 13.37], [-2.82, 1.82, 13.37], [-4.23, 7.92, 13.46], [-1.41, 1.76, 15.29], [-5.64, 3.85, 15.38], [-5.64, 7.86, 15.38], [-1.41, 5.95, 15.46], [-4.23, 7.8, 17.3], [-2.82, 1.87, 17.38], [-2.82, 5.89, 17.38], [-4.23, 3.97, 17.47], [-1.41, 5.83, 19.3], [-5.64, 7.92, 19.39], [-5.64, 3.91, 19.39], [-1.41, 1.99, 19.47], [-4.23, 3.85, 21.31], [-2.82, 5.94, 21.39], [-2.82, 1.93, 21.39], [-4.23, 0.01, 21.48], [-1.36, 1.87, 23.31], [-5.71, 3.87, 23.35], [-5.64, 8.01, 23.37], [-1.44, 6.06, 23.49], [-4.23, 7.94, 25.25], [-2.63, 1.91, 25.5], [-3.02, 5.89, 25.28], [-4.24, 3.89, 25.37], [-1.98, 5.66, 27.32], [-5.45, 0.23, 27.42], [-5.2, 3.77, 27.53], [-0.85, 2.01, 27.41], [-7.09, 1.66, 7.07], [-0.38, 3.82, 7.73], [-0.4, 7.75, 7.8], [-7.32, 5.89, 7.23], [-9.87, 7.71, 9.29], [-8.45, 1.78, 9.25], [-8.46, 5.79, 9.32], [-9.86, 3.87, 9.47], [-7.05, 5.73, 11.27], [-0.02, 7.84, 11.4], [-0.02, 3.8, 11.39], [-7.09, 1.89, 11.42], [-9.86, 3.74, 13.29], [-8.45, 5.83, 13.37], [-8.45, 1.82, 13.37], [-9.86, 7.92, 13.46], [-7.04, 1.76, 15.29], [0.0, 3.85, 15.38], [0.0, 7.86, 15.38], [-7.04, 5.95, 15.46], [-9.86, 7.8, 17.3], [-8.45, 1.87, 17.38], [-8.45, 5.89, 17.38], [-9.86, 3.97, 17.47], [-7.04, 5.83, 19.3], [0.0, 7.92, 19.39], [0.0, 3.91, 19.39], [-7.04, 1.99, 19.47], [-9.86, 3.85, 21.31], [-8.45, 5.94, 21.39], [-8.45, 1.93, 21.39], [-9.86, 0.01, 21.48], [-7.15, 1.82, 23.36], [-11.26, 3.99, 23.4], [-11.26, 7.96, 23.4], [-6.99, 6.06, 23.49], [-9.9, 7.83, 25.39], [-8.6, 1.99, 25.46], [-8.27, 6.1, 25.49], [-9.74, 4.23, 25.43], [-7.11, 6.15, 27.6], [-0.27, 7.51, 27.35], [-11.21, 4.29, 27.22], [-7.11, 2.17, 27.53], [-5.31, 2.03, 50.42], [-4.42, 7.3, 50.27], [-7.16, 7.42, 50.53], [-5.33, 6.0, 48.2], [-4.43, 3.29, 48.17], [-7.21, 3.33, 48.16], [-5.35, 1.97, 45.85], [-8.17, 1.97, 45.85], [-7.23, 7.31, 45.84], [-1.59, 3.3, 43.52], [-4.41, 3.3, 43.52], [-3.47, 0.63, 43.52], [-5.35, 1.97, 41.2], [-4.41, 7.31, 41.2], [-7.23, 7.31, 41.2], [-5.35, 5.98, 38.88], [-4.41, 3.3, 38.88], [-3.47, 0.63, 38.88], [-5.35, 1.97, 36.56], [-4.41, 7.31, 36.56], [-7.23, 7.31, 36.56], [-5.35, 5.98, 34.24], [-4.41, 3.3, 34.24], [-3.47, 0.63, 34.24], [-5.37, 1.92, 32.02], [-4.36, 7.32, 31.98], [-7.26, 7.29, 31.9], [-5.21, 6.01, 29.69], [-4.51, 3.37, 29.81], [-3.51, 0.79, 29.62], [-9.06, 4.7, 50.42], [-8.18, 1.95, 50.27], [-10.92, 2.07, 50.53], [-9.09, 0.65, 48.2], [-8.19, 5.96, 48.17], [-10.96, 6.0, 48.16], [-9.1, 4.64, 45.85], [-0.65, 4.64, 45.85], [-10.98, 1.97, 45.84], [-5.35, 5.98, 43.52], [-8.17, 5.98, 43.52], [-7.23, 3.3, 43.52], [-9.1, 4.64, 41.2], [-8.17, 1.97, 41.2], [-10.98, 1.97, 41.2], [-9.1, 0.63, 38.88], [-8.17, 5.98, 38.88], [-7.23, 3.3, 38.88], [-9.1, 4.64, 36.56], [-8.17, 1.97, 36.56], [-10.98, 1.97, 36.56], [-9.1, 0.63, 34.24], [-8.17, 5.98, 34.24], [-7.23, 3.3, 34.24], [-9.12, 4.6, 32.03], [-8.24, 1.86, 31.8], [-10.99, 1.97, 31.74], [-8.94, 0.6, 29.38], [-8.05, 5.99, 29.72], [-7.21, 3.43, 29.85], [-1.55, 7.38, 50.42], [-0.67, 4.62, 50.27], [-3.41, 4.74, 50.53], [-1.57, 3.33, 48.2], [-0.67, 0.62, 48.17], [-3.45, 0.66, 48.16], [-1.59, 7.31, 45.85], [-4.41, 7.31, 45.85], [-3.47, 4.64, 45.84], [-9.1, 0.63, 43.52], [-0.65, 0.63, 43.52], [-10.98, 5.98, 43.52], [-1.59, 7.31, 41.2], [-0.65, 4.64, 41.2], [-3.47, 4.64, 41.2], [-1.59, 3.3, 38.88], [-0.65, 0.63, 38.88], [-10.98, 5.98, 38.88], [-1.59, 7.31, 36.56], [-0.65, 4.64, 36.56], [-3.47, 4.64, 36.56], [-1.59, 3.3, 34.24], [-0.65, 0.63, 34.24], [-10.98, 5.98, 34.24], [-1.56, 7.34, 31.83], [-0.67, 4.66, 31.9], [-3.48, 4.65, 32.02], [-1.83, 3.57, 29.51], [-0.71, 0.88, 29.52], [-10.62, 5.77, 29.55]], "largest_force_eV_per_A": 0.017}, "notes_on_the_results": {"warnings": ["Alone, the slab of ThNiSn has states deep in its gap, as a face that isn't fully reconstructed does. Its bare levels, the dipole and the work may therefore be far from a real surface's, and so may the line-up where the crystals hardly bond.", "The joined cell has next to no gap in r²SCAN, so the offsets depend on how the states there are filled."]}, "run_times": ["structure search with the learned potential PET-MAD and D3 (178 atoms): 346 s on 16 vCPUs (AMD EPYC).", "r²SCAN+rVV10 potentials and edges of a bulk crystal in our DFT code, 2 runs (3 to 4 atoms): 5 to 6 s each on 16 vCPUs (AMD EPYC).", "HSE06 band edges of a bulk crystal in our DFT code, 2 runs (3 to 4 atoms): 8 to 14 s each on 16 vCPUs (AMD EPYC).", "r²SCAN+rVV10 relaxation of a slab in our DFT code, 3 runs (88 to 178 atoms): 76 to 980 s each on 16 vCPUs (Intel Xeon).", "r²SCAN+rVV10 single point of a slab in our DFT code, 3 runs (88 to 178 atoms): 74 to 513 s each on 16 vCPUs (Intel Xeon)."]}